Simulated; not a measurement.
{"series": "Thermal ALD from MoCl4 and SiH3Cl", "what_changes": "the film or its face", "about": "These values are gathered from the members' own records, and the series may have further members that aren't given here. A pair of members is compared in the methods that have both. The methods disagree on it if two put it in opposite orders, each by more than any stated margin, and it's otherwise too close to tell if one is within that margin. Signs are counted likewise. A percentage is null where the mean size is within the margin. Agreement between methods doesn't show that they're right.", "quantities": [{"quantity": "the lowest temperature at which the film grows, limited or not, in K", "methods_and_checks": ["Our own mean-field simulations of thermal ALD on one face of the film, every 25 °C from 50 to 650 °C, with rate constants from plane-wave DFT: rev-vdW-DF2's structures and vibrations, and each functional's single points. The model has only the film's own surface and buries free carbon only where a quantity says so, so it can miss the decomposition that ends a real window. It assumes that by-products never return, so that an uphill cycle can run, that a dose of Si or B limits itself, and that just one layer of a compound film can react in a cycle, and mixes freely. It also assumes that H and a co-reactant's own species don't crowd the precursor's, though in DFT's layers they do. Many windows rest on that, so a note gives rev-vdW-DF2's value with shared crowding where it differs. Each cycle has its own list of steps, whose choice can change a carbon-bearing precursor's growth hundreds of times, and decide whether there is any. A full layer can jam, since a step's products need their whole size in it, which can give a false lack of growth. Growth counts as the film's where it's near its composition, the precursor doesn't go on depositing with its residues, and no one foreign solid stays favoured, with over one atom a nm² of its foreign elements on the face, through all the doses (in unlimited growth, the precursor's) of the last cycle, or of most of the last ones where they swing. One usually is after some dose, so a real film may be impure. Growth doesn't count as self-limited where a longer dose of the precursor, or of a co-reactant with Al or Zn, was found to raise the deposit steeply, to several layers. All four functionals put every checked deposition from a halide, a carbonyl or RuO4 too far uphill, by about half of its enthalpy's mean size, so a lack of growth, or etching, may be false even where they agree. This model missed our pass mark against published processes (70% of each outcome right, and temperatures within 50 K, better than guessing their median and 75% in order). So did an earlier version, whose cases guided its changes. It ran at its own doses, on flat faces, and is fitted to no case, but wasn't built blind to any. Growth counted, self-limited or not, at any temperature that the paper tried, unless one foreign solid stayed favoured. The figures are rev-vdW-DF2's. Its new cases are too few for a pass. Of 6 processes that grew the metal, it grew it in 3, but all of those are just old cases with one more dose. In 6 that grew an oxide or a nitride, it grew no metal, but nothing else either. For 7 precursors, its temperatures of decomposition were a mean 219 K from the published ones (42% of the absolute temperature; +162 K with its sign), or 120 K (23%; +40 K) if their carbon can become graphite, against 85 K for guessing their median. Many of the published ones are only upper bounds, and one is disputed. On the old cases, which are no test of the changes, it grew the metal in 19 of the 24 that did (RPBE in 4, and rev-vdW-DF2 in 2 if every adsorbate crowds every other), and wrongly in 3 of the 11 that didn't. It was off by 78 K (16%; +58 K) in 18 lowest reported temperatures of growth, against 47 K for guessing, and by 267 K (50%; +255 K) in 8 of decomposition, or 126 K (24%; +37 K) with graphite, against 86 K. Temperatures outside 50 to 650 °C count as those ends, and without graphite 9 of the 15 precursors didn't decompose below 650 °C. Most of the processes that grew the metal burn the ligands of Ru, Rh or Ir, and none confirms the model's growth from a chloride, or of a silicide or an aluminide. The model also missed our pass mark on published processes for Co, Cu, Ni, Pt, W and four nitrides, with no silicide or aluminide among them. They were listed beforehand, but the model was then changed after runs on closely related cycles, and a few weren't calculated. In rev-vdW-DF2 it grew the metal in 13 of 15 that did (7 if every adsorbate crowds every other, and 4 in RPBE), though two of those were only a Cu precursor's own decomposition. The count stayed at 13 until more of nitrogen's steps were added, which made it 14, but that came after these results had been seen, so the gain is no test. It grew the metal in just 2 of 12 more that had been set aside as poorer tests. It grew a conducting nitride in 2 of 10 that did, and only from 450 °C. Of 28 that gave an oxide, another nitride or nothing, it wrongly grew the conductor in 11 (4 with that crowding), and nothing in 14. With O₂ or O₃ as the only co-reactant, all 12 processes of Co, Cu, Ni and W really gave oxides, but it gave the metal in 7. It was off by a mean 122 K (23% of the absolute temperature; +89 K with its sign) in 11 lowest reported temperatures of growth, most of all on the nitrides, against 79 K for guessing their median. In 11 temperatures of decomposition, many only bounds and none on Cu or Ni, it was off by 264 K (51%; +264 K), or 135 K (26%; +84 K) with graphite, against 66 K. Those figures count as 650 °C the 2 that didn't grow below that, and the 7 that didn't decompose (1 with graphite)."], "members": [{"member": "Mo₃Si(110)", "note": "None up to 923 K in rev-vdW-DF2, r²SCAN+rVV10, optB88-vdW and RPBE. In rev-vdW-DF2 at 175 to 400 °C a dose converts or removes nearly all of the main solid in the one layer within reach, so with a deeper reach it might go on."}, {"member": "Mo₅Si₃(110)", "note": "None up to 923 K in rev-vdW-DF2, r²SCAN+rVV10, optB88-vdW and RPBE. MoCl3 leaves as fast as its vapour pressure in the model allows at 350 to 400 °C in rev-vdW-DF2; 350 to 425 °C in r²SCAN+rVV10; 375 to 425 °C in optB88-vdW. That rate is an upper bound, and the pressure can be several powers of ten off, so any etching, onset or end of growth there is unsure. At 350 °C in rev-vdW-DF2 the cycles don't settle, but swing, and their mean is given. Such swings need the model's uniform layer, and may not be real."}, {"member": "hexagonal MoSi₂(10-11)", "note": "At 300 °C rev-vdW-DF2 favours solid MoCl2 after MoCl4, by 0.09 eV an atom. The model keeps such atoms on top, for another dose to remove, so a real film may be less pure, or that solid. Near or below the simulated amounts of Cl*, DFT's layers rebuild the face or react, so their saturation is unsure, and a real face may go on reacting.", "rev-vdW-DF2": 473.0, "RPBE": 873.0}, {"member": "tetragonal MoSi₂(110)", "note": "With shared crowding, none. MoCl3 leaves as fast as its vapour pressure in the model allows at 350 °C in rev-vdW-DF2; 350 to 450 °C in r²SCAN+rVV10. That rate is an upper bound, and the pressure can be several powers of ten off, so any etching, onset or end of growth there is unsure. In rev-vdW-DF2 at 275 to 400 °C a dose converts or removes nearly all of the main solid in the one layer within reach, so with a deeper reach it might go on.", "r²SCAN+rVV10": 573.0, "RPBE": 448.0}, {"member": "tetragonal MoSi₂(112)", "note": "With shared crowding, 748 K. At 350 °C rev-vdW-DF2 favours solid MoCl2 after MoCl4, by 0.08 eV an atom. The model keeps such atoms on top, for another dose to remove, so a real film may be less pure, or that solid. In rev-vdW-DF2 at 300 to 400 °C a dose converts or removes nearly all of the main solid in the one layer within reach, so with a deeper reach it might go on. Near or below the simulated amounts of Si*, DFT's layers rebuild the face or react, so their saturation is unsure, and a real face may go on reacting.", "rev-vdW-DF2": 573.0, "r²SCAN+rVV10": 648.0, "RPBE": 923.0}]}, {"quantity": "the width of the film's window of self-limited growth up to 400 °C, in K (25 for each temperature in it)", "methods_and_checks": ["Our own mean-field simulations of thermal ALD on one face of the film, every 25 °C from 50 to 650 °C, with rate constants from plane-wave DFT: rev-vdW-DF2's structures and vibrations, and each functional's single points. The model has only the film's own surface and buries free carbon only where a quantity says so, so it can miss the decomposition that ends a real window. It assumes that by-products never return, so that an uphill cycle can run, that a dose of Si or B limits itself, and that just one layer of a compound film can react in a cycle, and mixes freely. It also assumes that H and a co-reactant's own species don't crowd the precursor's, though in DFT's layers they do. Many windows rest on that, so a note gives rev-vdW-DF2's value with shared crowding where it differs. Each cycle has its own list of steps, whose choice can change a carbon-bearing precursor's growth hundreds of times, and decide whether there is any. A full layer can jam, since a step's products need their whole size in it, which can give a false lack of growth. Growth counts as the film's where it's near its composition, the precursor doesn't go on depositing with its residues, and no one foreign solid stays favoured, with over one atom a nm² of its foreign elements on the face, through all the doses (in unlimited growth, the precursor's) of the last cycle, or of most of the last ones where they swing. One usually is after some dose, so a real film may be impure. Growth doesn't count as self-limited where a longer dose of the precursor, or of a co-reactant with Al or Zn, was found to raise the deposit steeply, to several layers. All four functionals put every checked deposition from a halide, a carbonyl or RuO4 too far uphill, by about half of its enthalpy's mean size, so a lack of growth, or etching, may be false even where they agree. This model missed our pass mark against published processes (70% of each outcome right, and temperatures within 50 K, better than guessing their median and 75% in order). So did an earlier version, whose cases guided its changes. It ran at its own doses, on flat faces, and is fitted to no case, but wasn't built blind to any. Growth counted, self-limited or not, at any temperature that the paper tried, unless one foreign solid stayed favoured. The figures are rev-vdW-DF2's. Its new cases are too few for a pass. Of 6 processes that grew the metal, it grew it in 3, but all of those are just old cases with one more dose. In 6 that grew an oxide or a nitride, it grew no metal, but nothing else either. For 7 precursors, its temperatures of decomposition were a mean 219 K from the published ones (42% of the absolute temperature; +162 K with its sign), or 120 K (23%; +40 K) if their carbon can become graphite, against 85 K for guessing their median. Many of the published ones are only upper bounds, and one is disputed. On the old cases, which are no test of the changes, it grew the metal in 19 of the 24 that did (RPBE in 4, and rev-vdW-DF2 in 2 if every adsorbate crowds every other), and wrongly in 3 of the 11 that didn't. It was off by 78 K (16%; +58 K) in 18 lowest reported temperatures of growth, against 47 K for guessing, and by 267 K (50%; +255 K) in 8 of decomposition, or 126 K (24%; +37 K) with graphite, against 86 K. Temperatures outside 50 to 650 °C count as those ends, and without graphite 9 of the 15 precursors didn't decompose below 650 °C. Most of the processes that grew the metal burn the ligands of Ru, Rh or Ir, and none confirms the model's growth from a chloride, or of a silicide or an aluminide. The model also missed our pass mark on published processes for Co, Cu, Ni, Pt, W and four nitrides, with no silicide or aluminide among them. They were listed beforehand, but the model was then changed after runs on closely related cycles, and a few weren't calculated. In rev-vdW-DF2 it grew the metal in 13 of 15 that did (7 if every adsorbate crowds every other, and 4 in RPBE), though two of those were only a Cu precursor's own decomposition. The count stayed at 13 until more of nitrogen's steps were added, which made it 14, but that came after these results had been seen, so the gain is no test. It grew the metal in just 2 of 12 more that had been set aside as poorer tests. It grew a conducting nitride in 2 of 10 that did, and only from 450 °C. Of 28 that gave an oxide, another nitride or nothing, it wrongly grew the conductor in 11 (4 with that crowding), and nothing in 14. With O₂ or O₃ as the only co-reactant, all 12 processes of Co, Cu, Ni and W really gave oxides, but it gave the metal in 7. It was off by a mean 122 K (23% of the absolute temperature; +89 K with its sign) in 11 lowest reported temperatures of growth, most of all on the nitrides, against 79 K for guessing their median. In 11 temperatures of decomposition, many only bounds and none on Cu or Ni, it was off by 264 K (51%; +264 K), or 135 K (26%; +84 K) with graphite, against 66 K. Those figures count as 650 °C the 2 that didn't grow below that, and the 7 that didn't decompose (1 with graphite)."], "members": [{"member": "Mo₃Si(110)", "note": "In rev-vdW-DF2 at 175 to 400 °C a dose converts or removes nearly all of the main solid in the one layer within reach, so with a deeper reach it might go on.", "rev-vdW-DF2": 0.0, "r²SCAN+rVV10": 0.0, "optB88-vdW": 0.0, "RPBE": 0.0}, {"member": "Mo₅Si₃(110)", "note": "MoCl3 leaves as fast as its vapour pressure in the model allows at 350 to 400 °C in rev-vdW-DF2; 350 to 425 °C in r²SCAN+rVV10; 375 to 425 °C in optB88-vdW. That rate is an upper bound, and the pressure can be several powers of ten off, so any etching, onset or end of growth there is unsure. At 350 °C in rev-vdW-DF2 the cycles don't settle, but swing, and their mean is given. Such swings need the model's uniform layer, and may not be real.", "rev-vdW-DF2": 0.0, "r²SCAN+rVV10": 0.0, "optB88-vdW": 0.0, "RPBE": 0.0}, {"member": "hexagonal MoSi₂(10-11)", "note": "At 300 °C rev-vdW-DF2 favours solid MoCl2 after MoCl4, by 0.09 eV an atom. The model keeps such atoms on top, for another dose to remove, so a real film may be less pure, or that solid. Near or below the simulated amounts of Cl*, DFT's layers rebuild the face or react, so their saturation is unsure, and a real face may go on reacting.", "RPBE": 0.0}, {"member": "tetragonal MoSi₂(110)", "note": "With shared crowding, 0 K. MoCl3 leaves as fast as its vapour pressure in the model allows at 350 °C in rev-vdW-DF2; 350 to 450 °C in r²SCAN+rVV10. That rate is an upper bound, and the pressure can be several powers of ten off, so any etching, onset or end of growth there is unsure. In rev-vdW-DF2 at 275 to 400 °C a dose converts or removes nearly all of the main solid in the one layer within reach, so with a deeper reach it might go on."}, {"member": "tetragonal MoSi₂(112)", "note": "With shared crowding, 0 K. At 350 °C rev-vdW-DF2 favours solid MoCl2 after MoCl4, by 0.08 eV an atom. The model keeps such atoms on top, for another dose to remove, so a real film may be less pure, or that solid. In rev-vdW-DF2 at 300 to 400 °C a dose converts or removes nearly all of the main solid in the one layer within reach, so with a deeper reach it might go on. Near or below the simulated amounts of Si*, DFT's layers rebuild the face or react, so their saturation is unsure, and a real face may go on reacting.", "r²SCAN+rVV10": 50.0, "RPBE": 0.0}]}]}